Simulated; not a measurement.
{"series": "Interstitials at the 1/2⟨111⟩ edge dislocation in Ta", "what_changes": "the defect", "about": "These values are gathered from the members' own records, and the series may have further members that aren't given here. A pair of members is compared in the methods that have both. The methods disagree on it if two put it in opposite orders, each by more than any stated margin, and it's otherwise too close to tell if one is within that margin. Signs are counted likewise. A percentage is null where the mean size is within the margin. Agreement between methods doesn't show that they're right.", "quantities": [{"quantity": "the binding energy at the best place found, in eV (positive for attraction)", "methods_and_checks": ["Plane-wave PAW DFT, on periodic arrays of dislocations 1 to 4 nm apart. PBEsol relaxed the structures, or RPBE those of Fe, Co and Ni, and the other methods are single points. This kind of calculation narrowly missed its check against measurements. r²SCAN gave 9 of 13 bindings within a factor of 1.5 (median error 18%), while H in Al, N in Fe, O in Ta and Ag in Al were 36 to 70% too weak. Differences between like cases had 13 of 16 signs right, but a median error of 53%, where 50% was allowed. That covers only the hosts Al, Fe, Ni, Cu, Ag, Ta and W."], "members": [{"member": "H", "PBEsol": 0.2, "r²SCAN": 0.18, "RPBE": 0.17}, {"member": "He", "PBEsol": 0.65, "r²SCAN": 0.62, "RPBE": 0.72}, {"member": "B", "PBEsol": 1.02, "r²SCAN": 0.91, "RPBE": 0.82}, {"member": "C", "PBEsol": 0.53, "r²SCAN": 0.45, "RPBE": 0.45}, {"member": "N", "PBEsol": 0.36, "r²SCAN": 0.28, "RPBE": 0.3}, {"member": "O", "note": "Its record lists doubts.", "PBEsol": 0.3, "r²SCAN": 0.21, "RPBE": 0.24}, {"member": "F", "PBEsol": 0.95, "r²SCAN": 0.76, "RPBE": 0.9}, {"member": "S", "PBEsol": 1.57, "r²SCAN": 1.4, "RPBE": 1.37}, {"member": "Cl", "PBEsol": 1.55, "r²SCAN": 1.39, "RPBE": 1.46}, {"member": "Ta", "note": "Its record lists doubts.", "PBEsol": 4.15, "r²SCAN": 4.05, "RPBE": 3.99}], "agreement": {"margin": 0.03, "all methods": {"on_each_member's_sign": {"agree": 10, "disagree": 0}, "on_each_pair's_order": {"agree": 42, "disagree": 1, "too_close_to_tell": 2}}, "r²SCAN against PBEsol": {"on_each_member's_sign": {"agree": 10, "disagree": 0}, "on_each_pair's_order": {"agree": 43, "disagree": 0, "too_close_to_tell": 2}, "mean_difference": -0.103, "mean_absolute_difference_as_percent_of_the_mean_size": 9.1, "mean_absolute_difference_in_changes_between_members_as_percent_of_their_mean_size": 5.8}, "RPBE against PBEsol": {"on_each_member's_sign": {"agree": 10, "disagree": 0}, "on_each_pair's_order": {"agree": 43, "disagree": 1, "too_close_to_tell": 1}, "mean_difference": -0.086, "mean_absolute_difference_as_percent_of_the_mean_size": 8.9, "mean_absolute_difference_in_changes_between_members_as_percent_of_their_mean_size": 8.2}}}]}